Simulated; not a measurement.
{"formula": "RaYAgS3", "space_group": "C2/m", "property": "Bader charges", "method": {"name": "r²SCAN+rVV10, with Bader's analysis of the density", "program": "our DFT code", "known_error": "In our tests on over 100 crystals, our DFT code's and VASP's mean charges of an element differed by 0.01 e in the median, and by about 0.3 e at most, in perchlorates, where our DFT code's match a calculation with all the electrons."}, "notes": ["Sites are numbered by element in the order of the structure's list, and are given only where an element's atoms differ by 0.05 e or more.", "A Bader charge is not an oxidation state: in a salt it's usually smaller, and in an alloy it also counts how the atoms share the space.", "Our own script averages the atoms' charges, and gives any maximum of the density on a bond between two like atoms of a non-metal or metalloid to those atoms.", "The values leave out spin–orbit coupling.", "The remaining notes are on the crystal's structure and ground state.", "Nearly all the compounds of Ra from which the hull is built are copies of like elements' compounds, so a missing competing phase is likelier than usual.", "r²SCAN+rVV10 puts Cu's and Ag's filled d levels too high, so such a compound's gap is typically 0.6 to 1.1 eV too narrow, and can close."], "values": {"mean_charges_e": {"Ag": 0.37, "Ra": 1.5, "Y": 2.04, "S": -1.31}, "charges_of_unlike_sites_e": {"S1": -1.21, "S2": -1.13, "S3": -1.35, "S4": -1.4}, "mean_basin_volumes_Å3": {"Ag": 21.5, "Ra": 29.2, "Y": 14.6, "S": 28.8}}, "structure": {"cell": {"a": 17.609, "b": 4.085, "c": 8.647, "beta": 102.6}, "sites": [["Ag", "4i", 0.0176, 0, 0.7091], ["Ra", "4i", 0.3632, 0, 0.9299], ["Y", "4i", 0.3372, 0, 0.4219], ["S", "2a", 0, 0, 0], ["S", "2d", 0, 0.5, 0.5], ["S", "4i", 0.1739, 0, 0.795], ["S", "4i", 0.175, 0, 0.3716]], "relaxed_in": "r²SCAN+rVV10", "starting_structure": "a guess, made by putting other elements into another crystal's structure, with its cell estimated from like compounds, by learned potentials and a fit to DFT's volumes"}, "ground_state": {"method": "r²SCAN+rVV10", "program": "our DFT code", "energy_above_hull_meV_per_atom": 19, "magnetic_order": "none"}, "run_times": {"this_property": ["Our DFT code, r²SCAN+rVV10 single point with Bader charges (12 atoms, 162 k-points): 25 s on 16 vCPUs (Intel Xeon)."]}}